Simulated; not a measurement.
{"material": "amorphous Si₅₃Mg₄₇ oxide", "family": "silicate, aluminate and oxynitride glasses", "design": {"Al": 0, "Mg": 47, "Sr": 0, "La": 0, "Y": 0, "Sc": 0, "Ta": 0, "Ti": 0, "nitrogen": 0}, "nominal_atomic_percent": {"Si": 20.95, "Mg": 18.58, "O": 60.47}, "method": "One small cell of this glass, which a learned potential quenched from the melt. r²SCAN in the DFT code relaxed the atoms without spin, in a cell whose volume the potential had set, and HSE06 was run on the result. A gap lies between a cell's highest filled and lowest empty levels at Γ, so tail and defect states count. The formation energy is from the elements' crystals and O₂ and N₂ molecules, with no correction. The quench is many orders of magnitude faster than any real melt's, and the glass has no hydrogen or pores, so a deposited film may be denser or lighter. This composition may crystallise or unmix when it is really melted.", "check_against_measurements": "None of these values has been checked against measurements.", "atoms_in_the_cell": {"Mg": 15, "O": 49, "Si": 17}, "shows_crystalline_order": false, "formation_energy_ev_per_atom": -2.924, "r2scan_gap_ev": 4.751, "hse06_gap_ev": 5.866, "relaxation": {"converged": true, "steps": 6, "energy_change_ev": -0.07, "largest_force_left_ev_per_angstrom": 0.025}, "structure_from_the_learned_potential": {"cubic_cell_side_angstrom": 10.147, "positions_angstrom": {"Mg": [[7.143, 2.667, 3.984], [9.944, 6.659, 7.544], [7.574, 1.637, 8.403], [1.553, 8.547, 5.841], [5.865, 4.991, 5.113], [4.299, 2.986, 9.77], [1.705, 3.723, 2.004], [2.988, 5.471, 7.284], [0.434, 6.262, 2.26], [2.188, 5.804, 4.5], [9.186, 1.051, 5.357], [2.247, 0.481, 0.875], [4.333, 8.136, 6.162], [7.445, 9.123, 7.075], [7.186, 5.291, 2.423]], "O": [[0.562, 8.436, 7.602], [5.502, 3.053, 5.097], [2.424, 8.914, 0.099], [3.192, 4.22, 5.636], [2.7, 5.474, 2.645], [0.328, 9.793, 4.74], [8.568, 2.641, 7.17], [3.176, 9.468, 5.264], [3.169, 1.429, 9.391], [7.126, 3.278, 2.036], [9.008, 0.17, 7.158], [8.602, 2.127, 0.105], [6.59, 0.773, 1.123], [6.249, 2.709, 9.613], [7.127, 4.778, 6.977], [2.645, 6.937, 6.024], [9.094, 4.921, 8.674], [0.657, 3.024, 9.111], [3.777, 9.499, 7.949], [7.187, 8.63, 3.236], [0.956, 1.958, 1.315], [5.056, 8.952, 0.143], [1.174, 7.583, 3.61], [8.611, 6.687, 2.126], [3.854, 7.128, 8.829], [7.799, 4.816, 4.229], [7.397, 0.794, 4.437], [2.207, 9.996, 2.862], [3.861, 1.891, 6.87], [8.012, 7.266, 7.262], [5.471, 6.505, 6.419], [0.44, 4.851, 3.673], [4.796, 5.896, 0.882], [6.294, 6.265, 8.984], [5.327, 5.231, 3.213], [6.077, 9.068, 5.66], [4.149, 4.622, 8.719], [6.832, 10.034, 8.718], [3.238, 1.84, 4.307], [0.624, 4.946, 0.752], [7.661, 8.626, 0.647], [4.95, 10.098, 3.462], [1.552, 0.665, 7.315], [9.72, 9.127, 2.232], [9.612, 4.898, 6.127], [9.205, 2.741, 4.452], [0.176, 0.402, 9.467], [1.309, 5.545, 8.315], [3.753, 3.532, 1.473]], "Si": [[8.615, 4.2, 7.259], [0.068, 1.9, 10.133], [3.717, 8.652, 9.409], [9.335, 4.326, 4.555], [3.949, 2.784, 5.475], [7.084, 2.297, 0.782], [6.396, 9.704, 4.199], [8.292, 8.273, 2.095], [0.794, 9.137, 3.344], [6.728, 6.306, 7.423], [0.481, 4.642, 9.334], [4.158, 4.996, 2.115], [3.087, 0.873, 7.864], [3.423, 0.244, 3.993], [4.775, 5.911, 9.427], [6.52, 9.629, 0.1], [0.256, 9.984, 7.919]]}}, "structure_relaxed_by_dft": {"cubic_cell_side_angstrom": 10.147, "positions_angstrom": {"Mg": [[7.162, 2.67, 3.98], [9.926, 6.702, 7.634], [7.46, 1.696, 8.371], [1.554, 8.504, 5.793], [5.894, 5.0, 5.112], [4.291, 2.98, 9.76], [1.724, 3.7, 1.987], [2.959, 5.45, 7.298], [0.452, 6.261, 2.282], [2.205, 5.726, 4.524], [9.212, 1.039, 5.321], [2.209, 0.464, 0.832], [4.316, 8.128, 6.176], [7.449, 9.132, 7.073], [7.202, 5.294, 2.432]], "O": [[0.594, 8.448, 7.581], [5.518, 3.056, 5.11], [2.402, 8.89, 0.084], [3.184, 4.185, 5.661], [2.711, 5.42, 2.668], [0.339, 9.792, 4.719], [8.557, 2.646, 7.196], [3.172, 9.433, 5.231], [3.17, 1.412, 9.384], [7.154, 3.279, 2.04], [9.029, 0.162, 7.117], [8.594, 2.12, 0.074], [6.592, 0.783, 1.12], [6.242, 2.74, 9.629], [7.126, 4.777, 6.999], [2.637, 6.896, 6.02], [9.083, 4.943, 8.705], [0.652, 3.052, 9.097], [3.781, 9.483, 7.935], [7.189, 8.632, 3.234], [0.951, 1.958, 1.284], [5.035, 8.985, 0.138], [1.181, 7.608, 3.597], [8.624, 6.707, 2.121], [3.835, 7.125, 8.829], [7.807, 4.821, 4.246], [7.404, 0.793, 4.432], [2.214, 10.016, 2.835], [3.912, 1.87, 6.885], [8.001, 7.276, 7.29], [5.479, 6.51, 6.421], [0.438, 4.879, 3.722], [4.778, 5.872, 0.882], [6.273, 6.281, 8.99], [5.336, 5.196, 3.207], [6.074, 9.066, 5.656], [4.129, 4.622, 8.717], [6.824, 10.053, 8.711], [3.249, 1.83, 4.32], [0.616, 4.937, 0.783], [7.647, 8.624, 0.633], [4.958, 10.124, 3.469], [1.572, 0.676, 7.285], [9.714, 9.153, 2.22], [9.617, 4.885, 6.167], [9.215, 2.75, 4.466], [0.208, 0.417, 9.437], [1.304, 5.585, 8.363], [3.758, 3.509, 1.459]], "Si": [[8.617, 4.2, 7.298], [0.056, 1.911, 10.097], [3.703, 8.65, 9.398], [9.34, 4.335, 4.591], [3.968, 2.771, 5.486], [7.093, 2.305, 0.784], [6.394, 9.707, 4.201], [8.292, 8.292, 2.085], [0.794, 9.148, 3.321], [6.722, 6.302, 7.434], [0.472, 4.655, 9.357], [4.163, 4.965, 2.115], [3.097, 0.863, 7.856], [3.423, 0.236, 3.988], [4.755, 5.915, 9.427], [6.509, 9.643, 0.095], [0.276, 9.998, 7.887]]}}, "run_times": ["a learned potential's quench at 7 K/ps in LAMMPS, 4 melts to a run, 4 runs (400 to 402 atoms): 4,731 to 4,855 s each on 4 vCPUs (AMD EPYC).", "a learned potential's quench of 6 small cells in LAMMPS (81 atoms): 302 s on 4 vCPUs (AMD EPYC).", "r²SCAN relaxation, 6 runs (81 atoms): 20 to 40 s each on 16 vCPUs (AMD EPYC, Intel Xeon).", "r²SCAN single point, 6 runs (81 atoms): 5 to 10 s each on 16 vCPUs (AMD EPYC, Intel Xeon).", "HSE06 single point, 6 runs (81 atoms): 14 to 34 s each on 16 vCPUs (AMD EPYC, Intel Xeon)."]}